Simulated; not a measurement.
{"formula": "Sr5Pa3O12", "space_group": "P-62m", "property": "orbital make-up of the electronic states", "method": {"name": "r²SCAN, with Löwdin's projections of the states", "program": "our DFT code", "known_error": "In our tests on 61 crystals, our DFT code and VASP agreed within 0.05 eV on a centre and 1 point on a share nine times in ten, but another choice of orbitals often changes a share by 10 to 60% of itself, and typically moves a centre by 0.1 eV, or by 0.3 for an early metal's d and 0.7 for a metal's p."}, "notes": ["Our DFT code projects the states on free atoms' orbitals, made orthogonal by Löwdin's method, and our own script averages over energy, so counts and shares are approximate.", "A shell's centre is the mean energy of the middle 80% of its filled states, over all its element's atoms, and its marks are the means around their 10% and 90% points. Its count includes its share of the bonds, so a formally empty shell has one too.", "What a shell has below the lowest energy that is counted, as in the 2s bands of N, O and F, is left out, so its count can be short.", "Energies are from the Fermi level, and states are counted down to −12 eV. A shell may have gaps between its marks, so its centre is a mean and needn't be a level. Weight in a distant band can pull a mark far out, and the centre too.", "In reality the 5f states of Pa are much changed by spin–orbit coupling and by correlation, which are left out, so their figures are only a rough guide.", "Densities of states are of both spins, and are converged to about 5%, except beside narrow peaks and in dips. Those at the Fermi level are averaged over about 0.1 eV, so beside a steep edge they take in its tail.", "The rest of the states lies in shells that aren't named, such as most elements' outer s, or in no orbital, as between the atoms. Most metals' empty p shells aren't projected on, so their neighbours' counts and shares take in part of that weight.", "The empty d shell of Sr is projected on for the shares, and not for the counts.", "The d shells of Sr and Pa are wide enough to take in part of the neighbours' states, so their weight in the filled states and at the Fermi level can be too high.", "The remaining notes are on the crystal's structure and ground state.", "Few compounds of Pa have been made, so a missing competing phase is likelier than usual.", "r²SCAN can give a metal moments that are too large, or that the real one lacks, and can choose the wrong order."], "caution": "The crystal's structure or ground state is in some doubt; see the notes after the results.", "values": {"filled_shells": {"Pa 6d": {"electrons_per_atom": 1.6, "centre_eV": -6.27, "lower_mark_eV": -7.0, "upper_mark_eV": -5.0}, "Pa 5f": {"electrons_per_atom": 1.6, "centre_eV": -4.25, "lower_mark_eV": -5.9, "upper_mark_eV": -0.1}, "O 2p": {"electrons_per_atom": 4.9, "centre_eV": -5.32, "lower_mark_eV": -6.6, "upper_mark_eV": -4.2}}, "states_at_the_fermi_level_per_eV_per_atom": 0.33, "mean_states_per_eV_per_atom_in_ranges_from_the_fermi_level": {"−1.5 to 0 eV": 0.033, "−0.3 to 0 eV": 0.17, "0 to 0.3 eV": 0.33, "0 to 1.5 eV": 0.88}, "shares_at_the_fermi_level_percent": {"Pa 5f": 94, "Sr 4d": 2, "O 2p": 2, "the rest": 1}, "states_at_the_fermi_level_per_eV_per_atom_of_its_element": {"Sr 4d": 0.033, "Pa 6d": 0.005, "Pa 5f": 2.1, "O 2p": 0.011}}, "structure": {"cell": {"a": 10.179, "c": 3.619}, "sites": [["Sr", "2c", "1/3", "2/3", 0], ["Sr", "3f", 0.2849, 0, 0], ["Pa", "3g", 0.656, 0, 0.5], ["O", "3f", 0.5264, 0, 0], ["O", "3f", 0.7922, 0, 0], ["O", "6k", 0.2052, 0.4468, 0.5]], "relaxed_in": "r²SCAN", "starting_structure": "a guess, made by putting other elements into another crystal's structure, and relaxing or resizing it with learned potentials"}, "ground_state": {"method": "r²SCAN", "program": "our DFT code", "energy_above_hull_meV_per_atom": 0, "magnetic_order": "ferromagnetic", "kind_of_order_is_decided_in_this_method": false}, "notes_on_the_results": {"notes": ["Within 1.5 eV of the Fermi level the density of states, per eV and atom and averaged over about 0.1 eV, is highest (1.74) at +1.45 eV. Unaveraged, it is under 0.002, as in a gap or a very light band, from about −3.52 to −0.12 eV.", "The remaining notes are on the crystal's structure and ground state.", "The magnetic order is undecided, since the lowest states are too close to rank with confidence.", "r²SCAN puts the filled 5f levels of protactinium too high and the empty ones too low, which can close a gap, and then makes its magnetic order unreliable. Such salts are usually insulators, so the real crystal may well have a gap."]}, "run_times": {"this_property": ["Our DFT code, r²SCAN single point with density of states, 2 runs (20 atoms, 160 k-points, 1,152-point k-mesh for the density of states, spin-polarised): 3.0 to 3.9 min each on 16 vCPUs (Intel Xeon).", "Of these, the runs added for the analysis of the shells (methods run: r²SCAN) used 62 vCPU-minutes.", "Of these, the runs added for the analysis of the Fermi level (methods run: r²SCAN) used 48 vCPU-minutes.", "A calculation may also rest on runs that weren't added for it."]}}